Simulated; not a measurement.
{"formula": "NaSr2GaP3", "space_group": "C2/m", "property": "effective masses", "method": {"name": "r²SCAN without spin–orbit coupling or phonons, as the bare bands' conductivity masses, averaged over each edge's carriers at 300 K", "program": "The DFT code and BoltzTraP2 26.3.1"}, "notes": ["A carrier's mass is the harmonic mean over directions.", "The distance to the next band is the least at one k-point, among the states within 0.1 eV of the edge.", "Coordinates of k are in the reciprocal axes of the conventional cell."], "caution": "Some of these results are doubtful; see the notes after them.", "structure": {"cell": {"a": 13.446, "b": 9.036, "c": 11.537, "beta": 106.38}, "sites": [["Na", "4g", 0, 0.206, 0], ["Na", "4i", 0.1464, 0, 0.2301], ["Sr", "4e", 0.25, 0.25, 0], ["Sr", "4f", 0.25, 0.25, 0.5], ["Sr", "8j", 0.029, 0.2765, 0.6857], ["Ga", "4i", 0.1932, 0, 0.7305], ["Ga", "4i", 0.4086, 0, 0.8803], ["P", "4i", 0.0856, 0, 0.5094], ["P", "4i", 0.0879, 0, 0.8646], ["P", "4i", 0.4102, 0, 0.0944], ["P", "4i", 0.4128, 0, 0.487], ["P", "8j", 0.185, 0.2958, 0.2297]], "relaxed_in": "r²SCAN", "starting_structure": "a guess, made by putting other elements into another crystal's structure, and relaxing or resizing it with learned potentials"}, "values": {"electron_mass_mₑ": 0.55, "electron_masses_by_direction_mₑ": {"along a": 0.25, "along b": 0.73, "normal to the ab plane": 36}, "electron_density_of_states_mass_mₑ": 1.1, "effective_density_of_conduction_states_at_300_K_per_cm3": 2.7e+19, "conduction_bottom_at": "zone-boundary point k = (1, 0, 0)", "distance_to_the_next_conduction_band_eV": 0.68, "hole_mass_mₑ": 0.53, "hole_masses_by_direction_mₑ": {"along b": 0.27, "along a": 0.51, "normal to the ab plane": 48}, "hole_density_of_states_mass_mₑ": 1.0, "effective_density_of_valence_states_at_300_K_per_cm3": 2.6e+19, "valence_top_at": "zone-boundary point k = (1, 0, 0)", "distance_to_the_next_valence_band_eV": 0.19}, "ground_state": {"method": "r²SCAN", "program": "dft", "energy_above_hull_meV_per_atom": 0, "magnetic_order": "none"}, "notes_on_the_results": {"notes": ["The gap of these bands, 0.52 eV, is well under HSE06's with spin–orbit coupling, 0.94, so a light band's mass is probably too light.", "The remaining notes are on the crystal's structure and ground state.", "At its size, the gap in r²SCAN is typically 20 to 40% too narrow, by our tests, and can be under half the real one."], "on_the_method": {"known_error": "These bands' gap is far from HSE06's, which our tests don't cover, and a light band's mass can then be off by a factor of two or more."}}, "run_times": {"this_property": ["r²SCAN single point with band energies, 6 runs (28 atoms, 36 k-points): from 19 s (bands at 24 k-points) to 91 s (bands at 320 k-points) on 16 vCPUs, summing to 5.7 min.", "BoltzTraP2, band interpolation and Boltzmann transport (28 atoms, 3 bands, 687 irreducible k-points): 9 s on 4 vCPUs (AMD EPYC).", "Together these used 91 vCPU-minutes."]}}